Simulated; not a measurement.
{"property": "binding of a point defect to a dislocation", "host": "Ir", "host_structure": "fcc", "dislocation": "1/2⟨110⟩ 60° dislocation", "burgers_vector": "1/2⟨110⟩, 2.71 Å long", "line": "⟨110⟩", "glide_plane": "{111}", "defect": "W in place of Ir", "series": ["Substitutes for Ir, and its vacancy, at the 1/2⟨110⟩ 60° dislocation in Ir, by defect", "W in place of Ir at the dislocations of Ir, by dislocation", "Substitutional W at the 1/2⟨110⟩ 60° dislocation in fcc elements, by host"], "definition": "The defect's energy in the perfect crystal less that at its best place found at the core, each over the same cell without it, so that a positive value means attraction. The defect is defined by the atoms added and removed, and may take any shape.", "cell": "A periodic cell of 630 atoms, 8.1 Å long along the line, has two straight dislocations of opposite sign. Each lies 24 Å from the nearest other, and the cell was strained to cancel its mean normal stresses across the line, which leaves shear stresses of up to 2.5 GPa. Like dislocations repeat every 41 Å on a glide plane, which makes a split or spread core narrower than a lone one. One dislocation takes the defect.", "method": "Plane-wave PAW DFT in our DFT code, at 0 K, with no vibrations or spin–orbit coupling. Every run has a cutoff of 330 eV (the middle of its fade, and below the program's default for many elements), with our DFT code's larger frozen core for Ir, and Gaussian smearing of 0.25 eV. PBEsol relaxed the structures, at its own lattice. The values in r²SCAN and RPBE are single points on those, scaled to each one's own volume. Each supercell's energy follows our DFT code's search for lower electronic states, magnetic ones included. The reference is a perfect supercell of 243 atoms with the same length along the line. Forces are under 0.02 eV/Å, with the atoms over 11 Å across the line from the defect held, on a 1×1×2 k-mesh that is shifted by a quarter step. Half-shifted meshes of 2×2×8 and 3×3×8 in the two cells, run from the same moments with no new search, change PBEsol's binding by +0.02 eV, which is added to each method's value. They also decide between places within 0.08 eV.", "search": "At the core the learned potential PET-MAD made 42 relaxations, from unlike sites and from random leaps. DFT relaxed 6 structures: the lowest of those and some sites picked for their strain or bonding. The perfect crystal was searched likewise, with 1 in DFT.", "known_errors": "This kind of calculation narrowly missed its check against measurements. r²SCAN gave 9 of 13 bindings within a factor of 1.5 (median error 18%), while H in Al, N in Fe, O in Ta and Ag in Al were 36 to 70% too weak. Differences between like cases had 13 of 16 signs right, but a median error of 53%, where 50% was allowed. That covers only the hosts Al, Fe, Ni, Cu, Ag, Ta and W. In a test with embedded-atom potentials, this cell bound a vacancy 15% more strongly in Al and 26% more strongly in Cu than a cell over twice as wide. In 5 DFT repeats, a line at least half as long again changed the binding by 0.015 eV (3%) on average. In 11 random cases, a search twice as wide and from another seed changed none by over 0.03 eV (3%). On nine bindings in Al, Cu, Mo and W, eight of them in smaller cells, r²SCAN in VASP differed by 0.012 eV (2%) on average, and by at most 0.035 eV (9%). On 27 in Al, Nb and Ta it differed by 0.029 eV (4%) on average, and most for Fe, whose moments differed too: by 0.12 eV (14%) in Ta, and by 0.23 eV in Nb, where our DFT code found no binding. In 58 tests of r²SCAN, PBEsol and RPBE on small cells, these settings gave forces within 0.5% of those at 600 eV with the default cores.", "binding_energy_eV": {"PBEsol": 0.4, "r²SCAN": 0.46, "RPBE": 0.39}, "agreement": "All find attraction. They span 0.07 eV, or 17% of their mean size.", "by_place": {"about": "PBEsol's binding at each unlike place that it relaxed, on the relaxations' mesh, plus the finer meshes' change of the best place's binding. So the other rows can be 0.1 eV off.", "columns": ["x from the core's middle (Å)", "y", "the clean site's volume (% over the crystal's)", "nearest atoms", "binding (eV)"], "rows": [[1.6, 1.3, 4.3, "12 Ir at 2.60–2.81 Å", 0.4], [0.7, 3.5, 3.5, "12 Ir at 2.64–2.82 Å", 0.36], [-3.3, 1.3, 8.2, "13 Ir at 2.62–3.25 Å", 0.24], [0.3, -12.1, -0.2, "12 Ir at 2.68–2.71 Å", 0.03, "between the dislocations"], [-2.7, -3.2, -3.2, "12 Ir at 2.61–2.73 Å", -0.02], [-3.5, -0.9, -2.1, "11 Ir at 2.58–2.78 Å", -0.26]]}, "structures_in_PBEsol": {"about": "Of the main states. Atoms are given in Å from the guest, with z along the line, and at the core y normal to {111}. The crystal's nearest neighbours are 2.71 Å apart. A Löwdin charge depends on its basis, and suits only a comparison of the two places.", "clean_core": {"atoms_unlike_the_crystal's_by_common_neighbour_analysis_in_2.71_ang_of_line": {"hcp": 7, "other": 3}}, "at_the_core": {"ang_from_the_core's_middle": 2.1, "side": "away from the extra half-plane (stretched)", "clean_site's_Voronoi_volume_percent_over_the_crystal's": 4.3, "nearest_atoms": "12 Ir at 2.60–2.81 Å", "ang_off_its_site": 0.06, "host_atoms_that_moved_over_0.3_bonds": 0, "Lowdin_charge_e": 0.21, "moment_added_to_the_cell_muB": 0.0, "atoms": ["W 0.00 0.00 0.00", "Ir -0.69 -2.21 1.20", "Ir -0.92 2.17 -1.22", "Ir 1.49 2.19 0.14", "Ir 0.00 0.04 -2.68", "Ir 0.00 0.01 2.68", "Ir 1.60 -2.18 -0.26", "Ir 2.41 0.08 -1.34", "Ir -0.68 -2.20 -1.52", "Ir -0.92 2.17 1.47", "Ir -2.45 -0.01 1.33", "Ir 2.42 0.06 1.41", "Ir -2.46 -0.01 -1.36", "Ir 1.59 -2.23 2.44", "Ir -2.91 -2.29 -0.13", "Ir 1.52 2.23 -2.56", "Ir 1.51 2.21 2.86", "Ir -3.39 2.15 0.10", "Ir 1.59 -2.21 -2.98"]}, "in_the_perfect_crystal": {"nearest_atoms": "12 Ir at 2.68–2.70 Å", "ang_off_its_site": 0.0, "host_atoms_that_moved_over_0.3_bonds": 0, "Lowdin_charge_e": 0.17, "moment_added_to_the_cell_muB": 0.0, "atoms": ["W 0.00 0.00 0.00", "Ir 0.00 0.00 -2.68", "Ir 0.00 0.00 2.68", "Ir 1.56 2.20 0.00", "Ir -1.56 -2.20 0.00", "Ir -0.78 2.20 1.35", "Ir 2.34 0.00 1.35", "Ir 0.78 -2.20 -1.35", "Ir -2.34 0.00 -1.35", "Ir -2.34 0.00 1.35", "Ir 2.34 0.00 -1.35", "Ir 0.78 -2.20 1.35", "Ir -0.78 2.20 -1.35", "Ir -1.56 -2.21 -2.71", "Ir 1.56 2.21 2.71", "Ir 1.56 2.21 -2.71", "Ir -1.56 -2.21 2.71", "Ir 3.13 -2.21 0.00", "Ir -3.13 2.21 0.00"]}}, "run_times": ["PBEsol relaxation of the host alone in the dipole's cell, with a search for lower electronic states, in our DFT code (630 atoms): 256 s on one H200.", "a search of a defect's sites and shapes, with the learned potential PET-MAD, 2 runs (243 to 630 atoms): 92 to 186 s each on 16 vCPUs (AMD EPYC).", "PBEsol relaxation of the defect in the dipole's cell, with a search for lower electronic states, in our DFT code, 6 runs (630 atoms): 192 to 241 s each on one H100.", "PBEsol single point of the host alone in the dipole's cell, on a finer mesh, in our DFT code, 2 runs (630 atoms): 245 to 369 s each on one H200.", "PBEsol single point of the defect in the dipole's cell, on a finer mesh, in our DFT code, which lacked memory, which ended unfinished, 2 runs: 765 to 833 s each on 32 vCPUs (AMD EPYC).", "PBEsol single point of the defect in the dipole's cell, on a finer mesh, in our DFT code, 2 runs (630 atoms): 326 to 328 s each on one H100.", "r²SCAN single point of the defect in the dipole's cell, with a search for lower electronic states, in our DFT code (630 atoms): 301 s on one H100.", "r²SCAN single point of the host alone in the dipole's cell, with a search for lower electronic states, in our DFT code (630 atoms): 294 s on one H200.", "RPBE single point of the defect in the dipole's cell, with a search for lower electronic states, in our DFT code (630 atoms): 203 s on one H100.", "RPBE single point of the host alone in the dipole's cell, with a search for lower electronic states, in our DFT code (630 atoms): 198 s on one H200.", "PBEsol relaxation of the host alone in the perfect supercell, with a search for lower electronic states, in our DFT code (243 atoms): 751 s on 16 vCPUs (AMD EPYC).", "PBEsol relaxation of the defect in the perfect supercell, with a search for lower electronic states, in our DFT code (243 atoms): 807 s on 16 vCPUs (AMD EPYC).", "PBEsol single point of the host alone in the perfect supercell, on a finer mesh, in our DFT code (243 atoms): 41 s on one H200.", "PBEsol single point of the defect in the perfect supercell, on a finer mesh, in our DFT code (243 atoms): 45 s on one H200.", "r²SCAN single point of the defect in the perfect supercell, with a search for lower electronic states, in our DFT code (243 atoms): 1,213 s on 16 vCPUs (AMD EPYC).", "r²SCAN single point of the host alone in the perfect supercell, with a search for lower electronic states, in our DFT code (243 atoms): 1,219 s on 16 vCPUs (AMD EPYC).", "RPBE single point of the defect in the perfect supercell, with a search for lower electronic states, in our DFT code (243 atoms): 715 s on 16 vCPUs (AMD EPYC).", "RPBE single point of the host alone in the perfect supercell, with a search for lower electronic states, in our DFT code (243 atoms): 890 s on 16 vCPUs (AMD EPYC)."]}